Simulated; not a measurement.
{"capacitor": "A film of tetragonal (P4mm) BaTiO₃ (001), 17 cation planes thick, ending in TiO₂, at the polar bulk's lattice, between Cr(001) electrodes", "model": "It's a periodic stack at 0 K, which starts as one domain with abrupt, coherent interfaces, though the search may move their outermost anions. One slab of the electrode joins the film's top to the next image's bottom, which shorts the capacitor. The cell's area is 15.7 Å², each plane has 1 of the film's cations, and the electrodes are strained onto it. All but three planes at each face of the film move sideways as one, so in its middle the octahedra can't tilt, nor the film polarise in its plane. Each electrode is centred on the fourfold axis of a simple perovskite's cell, and the stack is held to whatever symmetry it has.", "method": "Plane-wave PAW DFT in VASP 6.6.1 at 520 eV, with 6 irreducible k-points, Gaussian smearing of 0.15 eV and no spin. For each face the learned potential PET-MAD proposed structures, from the registries that keep a simple perovskite's fourfold axis, at one orientation of the electrode. The whole stack's atoms and its third cell vector were then relaxed in r²SCAN+rVV10, with PET-MAD proposing the steps. Every other method is a single point on that structure. A barrier is the distance from the Fermi level to the film's band edge, extrapolated to its outermost cations along the straight line of the electrostatic potential at its middle's atoms, whose slope is the field. In a polar (001) fluorite that line is fitted with a tail from each face, which falls to 31% a plane, so its field is the one that the middle would have without the faces' distortions. r²SCAN+rVV10's edges are those of a crystal that repeats the film's middle, on a Γ-centred mesh and without spin–orbit coupling. Each other method's edges are those, moved by its difference from r²SCAN+rVV10 in the bulk. r²SCAN+rVV10, PBEsol, LDA and RPBE, whose gaps are too small, are each self-consistent in the whole stack. The values with HSE06's edges keep r²SCAN+rVV10's potential and Fermi level in the stack. Here HSE06 is also self-consistent in the whole stack, electrode included, on a coarser mesh of 3 irreducible k-points, of 4×4, with its exact exchange on 2×2. Its difference from r²SCAN+rVV10 on that mesh is added to r²SCAN+rVV10's values on the usual one. A hybrid isn't reliable in metals, so neither HSE06 value is a reference for the other. As a second code, Quantum ESPRESSO 7.5 repeats PBEsol on the same structure and k-points, with PseudoDojo's norm-conserving pseudopotentials at 84 Ry.", "known_errors": "These ideal interfaces miss our marks against measured ones, which are rough, oxidised and full of defects. Our 52 barriers with HSE06's edges are a mean of 0.6 eV (28%) off, counting three that we couldn't calculate as wholly wrong, and their changes between electrodes 0.47 eV (94%), with 71% of signs right. In GaN the Fermi level always came out too near the valence band, by up to 1.2 eV. In our own tests, HSE06 in the whole stack differed from its edges alone by a mean of 0.15 eV, and by up to 0.7 (25%). An electrode twice as thick moved two stacks' barriers by up to 0.07 eV (3%), and Quantum ESPRESSO matched VASP's PBEsol barriers to a mean of 0.01 eV (under 1%). Faces of nearly the same energy can have very different barriers, and the search can miss a lower one. Between HfO₂, Hf₀.₅Zr₀.₅O₂ and ZrO₂ on one electrode, beyond the usual shift between those films, 30% of the barriers differed by over 0.25 eV (14% of their mean), and the worst by 2.5 eV, which can reverse the change on switching. So such a difference may come from the face that was found, and not from the film or electrode.", "numerical_checks": "The relaxation took 9 DFT points, and left a largest force of 0.021 eV/Å. A single point with spin ended with moments of up to 2.23 µB, on Cr, and an energy 2.617 eV a cell lower. A finer k-mesh moves PBEsol's barriers by up to 0.040 eV (2.2% of its gap), and the voltage across the film from -0.578 to -0.519 V (by 10%). Spin moves r²SCAN+rVV10's barriers by up to 0.316 eV (14.2% of its gap), and the voltage across the film from -0.643 to -0.181 V (by 72%).", "doubts": ["Some of these results are doubtful; see the notes after them."], "the_film's_bulk": {"lattice": "stress-free", "atoms_in_its_cell": 5, "that_cell's_r²SCAN+rVV10_edges_A": [3.965, 3.965, 4.061], "angles_deg": [90.0, 90.0, 90.0], "gaps_eV": {"r²SCAN+rVV10": 2.23, "PBEsol": 1.83, "LDA": 1.78, "RPBE": 1.91, "TASK": 2.62, "HSE06": 3.33}, "the_polar_phase's_r²SCAN+rVV10_polarisation_across_the_film_uC_per_cm2": 34.4, "its_PBEsol_optical_permittivity": 5.65}, "the_electrodes": {"crystal": "bcc Cr", "face": "Cr(001)", "r²SCAN+rVV10_bulk_a_b_c_A": [2.82, 2.82, 2.82], "principal_strains_to_fit_the_film_percent": [-0.6, -0.6], "atomic_planes": 7, "atoms_in_its_first_plane": {"Cr": 2}}, "outcome_polarised_upwards": "It stays polar, with 72% of the bulk's polarisation across its middle.", "barriers_at_the_bottom_and_top_eV": {"HSE06's edges on r²SCAN+rVV10's line-up": {"for_electrons": [0.94, 0.3], "for_holes": [2.38, 3.02]}, "r²SCAN+rVV10": {"for_electrons": [0.55, -0.09], "for_holes": [1.66, 2.3]}, "PBEsol": {"for_electrons": [0.43, -0.15], "for_holes": [1.38, 1.96]}, "LDA": {"for_electrons": [0.41, -0.16], "for_holes": [1.35, 1.92]}, "RPBE": {"for_electrons": [0.46, -0.14], "for_holes": [1.43, 2.03]}, "HSE06 in the whole stack": {"for_electrons": [0.88, 0.12], "for_holes": [2.44, 3.2]}, "PBEsol in Quantum ESPRESSO": {"for_electrons": [0.43, -0.15], "for_holes": [1.39, 1.96]}}, "barriers_on_the_coarser_mesh_eV": {"r²SCAN+rVV10": {"for_electrons": [0.5, -0.1], "for_holes": [1.71, 2.31]}, "HSE06": {"for_electrons": [0.82, 0.11], "for_holes": [2.49, 3.21]}}, "notes_on_the_results": {"doubts": ["In this stack, spin moves r²SCAN+rVV10's barriers by up to 0.316 eV (14.2% of its gap), and the voltage across the film from -0.643 to -0.181 V (by 72%).", "In this stack, in r²SCAN+rVV10 a band edge at a face is past the Fermi level, so carriers have spilled into the film. ", "The whole stack's exact exchange is on a halved mesh. "]}, "run_times": ["search for an interface's structure with the learned potential PET-MAD, 2 runs (32 atoms): 28 to 34 s each on 8 vCPUs (Intel Xeon).", "first relaxation of a capacitor with the learned potential PET-MAD (57 atoms): 12 s on 8 vCPUs (Intel Xeon).", "PBEsol single points of a capacitor, and of a crystal that repeats its film's middle, in Quantum ESPRESSO (57 atoms): 1,260 s on 32 vCPUs (AMD EPYC)."]}